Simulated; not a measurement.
{"formula": "Y3Mg2Au3Sn", "space_group": "Amm2", "property": "orbital make-up of the electronic states", "method": {"name": "r²SCAN, with Löwdin's projections of the states", "program": "our DFT code", "known_error": "In our tests on 61 crystals, our DFT code and VASP agreed within 0.05 eV on a centre and 1 point on a share nine times in ten, but another choice of orbitals often changes a share by 10 to 60% of itself, and typically moves a centre by 0.1 eV, or by 0.3 for an early metal's d and 0.7 for a metal's p."}, "notes": ["Our DFT code projects the states on free atoms' orbitals, made orthogonal by Löwdin's method, and our own script averages over energy, so counts and shares are approximate.", "A shell's centre is the mean energy of the middle 80% of its filled states, over all its element's atoms, and its marks are the means around their 10% and 90% points. Its count includes its share of the bonds, so a formally empty shell has one too.", "Energies are from the Fermi level, and states are counted down to −12 eV, or −17 for Y 4d, Sn 5s and Sn 5p. A shell may have gaps between its marks, so its centre is a mean and needn't be a level. Weight in a distant band can pull a mark far out, and the centre too.", "Densities of states are of both spins, and are converged to about 5%, except beside narrow peaks and in dips. Those at the Fermi level are averaged over about 0.1 eV, so beside a steep edge they take in its tail.", "The rest of the states lies in shells that aren't named, such as most elements' outer s, or in no orbital, as between the atoms. Most metals' empty p shells aren't projected on, so their neighbours' counts and shares take in part of that weight.", "The d shell of Y is wide enough to take in part of the neighbours' states, so its weight in the filled states and at the Fermi level can be too high.", "These states are calculated without spin–orbit coupling, which would split Au 5d and Sn 5p."], "structure": {"cell": {"a": 4.218, "b": 12.82, "c": 7.551}, "sites": [["Y", "2a", 0, 0, 0], ["Y", "4d", 0, 0.2017, 0.3769], ["Mg", "4e", 0.5, 0.123, 0.7068], ["Au", "2a", 0, 0, 0.6036], ["Au", "4e", 0.5, 0.1705, 0.0738], ["Sn", "2b", 0.5, 0, 0.3347]], "relaxed_in": "r²SCAN", "starting_structure": "a guess, made by putting other elements into another crystal's structure, and relaxing or resizing it with learned potentials"}, "values": {"filled_shells": {"Y 4d": {"electrons_per_atom": 2.2, "centre_eV": -2.19, "lower_mark_eV": -5.5, "upper_mark_eV": -0.2}, "Au 5d": {"electrons_per_atom": 9.6, "centre_eV": -5.12, "lower_mark_eV": -5.6, "upper_mark_eV": -4.6}, "Sn 5s": {"electrons_per_atom": 1.5, "centre_eV": -7.54, "lower_mark_eV": -9.1, "upper_mark_eV": -3.1}, "Sn 5p": {"electrons_per_atom": 3.5, "centre_eV": -2.56, "lower_mark_eV": -5.9, "upper_mark_eV": -0.4}}, "states_at_the_fermi_level_per_eV_per_atom": 0.47, "mean_states_per_eV_per_atom_in_ranges_from_the_fermi_level": {"−1.5 to 0 eV": 0.56, "−0.3 to 0 eV": 0.64, "0 to 0.3 eV": 0.48, "0 to 1.5 eV": 0.5}, "shares_at_the_fermi_level_percent": {"Y 4d": 55, "Sn 5p": 8, "Au 5d": 4, "Sn 5s": 1, "the rest": 33}, "states_at_the_fermi_level_per_eV_per_atom_of_its_element": {"Y 4d": 0.78, "Au 5d": 0.051, "Sn 5s": 0.021, "Sn 5p": 0.36}}, "ground_state": {"method": "r²SCAN", "program": "our DFT code", "energy_above_hull_meV_per_atom": 0, "magnetic_order": "none"}, "notes_on_the_results": {"notes": ["Within 1.5 eV of the Fermi level the density of states, per eV and atom and averaged over about 0.1 eV, is highest (0.93) at the upper end of that range. Within 1.5 eV of the Fermi level it is lowest (0.35) at +0.95 eV."]}, "run_times": {"this_property": ["Our DFT code, r²SCAN single point with density of states (9 atoms, 324 k-points, 1,600-point k-mesh for the density of states): 45 s on 16 vCPUs (AMD EPYC)."]}}